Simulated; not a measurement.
{"film": "amorphous In₂O₃", "defect": "an added H₂ molecule", "series": "H₂ molecules in amorphous In₂O₃, from site to site", "method": "Plane-wave PAW DFT in our DFT code, at the one k-point (¼, ¼, ¼) and at the film's own fixed lattice. r²SCAN found the structures, with the middle of a smooth cutoff at 330 eV in the searches and then at 540 eV. HSE06, DD-PBE0 and HISS are single points at those structures, at 510 eV. DD-PBE0 has 1/ε∞ = 0.243 of exact exchange, by the film's calculated ε∞, and HISS is a double range-separated hybrid. An even number of electrons was relaxed without spin, and then tested for a lower magnetic state in r²SCAN, but in the hybrids only at saddles with a narrow gap. \"HSE06, relaxed\" is no single point, but has each structure converged again in HSE06. At each charge DFT relaxed starting structures about the site, and for a full shell that stayed there a learned potential proposed more. The lowest form at the site was taken, which needn't be the lowest in the cell. Where hops were searched, it then settled, step by step, into any lower minimum that it reaches with its electrons kept, either over less than 0.2 eV or, if that minimum is no hop away, by a way no higher than its lowest hop. Values are for the settled form unless they say otherwise. Only intact H₂ was searched, and a split pair may lie lower. Its turning is treated as a harmonic vibration, which is crude in a wide void. A hop moves an O or H by over 1.5 Å to another site, or changes what an H is bonded to. It keeps any trapped electrons at every minimum and saddle on its way, and in r²SCAN has a barrier back of at least 0.15 eV. Its barrier is r²SCAN's highest saddle over the start, with no zero-point energy or correction for images. Where it has several, those within 0.1 eV of that one were tested too, and some lower ones, as where its prefactor is large. Its rate adds the waiting time over any of them that lengthens the wait by a quarter or more in some method. An untested one may still be the slowest. A rate is along that one way, and counts no time in any minimum but the start. A hop's end may fall further. A single hop may be undone, so these aren't the activation energies of diffusion. Climbing-image nudged elastic bands (NEBs) ran towards the likeliest neighbouring minima. A saddle was sought at each hump, and any that converged was relaxed down both sides, until saddles, or NEBs with no hump, joined the two ends, or a few rounds had run. The lowest hops found are given, with each sort of end in turn. Rates are from harmonic transition-state theory with quantum modes and no thermal expansion, times Skodje and Truhlar's tunnelling factor for a parabolic barrier. A prefactor is one saddle's rate divided by exp(−barrier/kT), so it includes the zero-point energy, which the barrier leaves out. Every method's rate has r²SCAN's prefactor, in which any other mode within 15 cm⁻¹ of zero counts as 15. The modes are the whole cell's, at the lower cutoff. Structures and charges are r²SCAN's. In, Ga and Zn count as bonded to O within 2.65, 2.35 and 2.5 Å, and to H within 2.45, 2.2 and 2.25. A bond to O is broken or made if it passes that by 0.15 Å on both sides. Coordinates are in Å from the O, the vacant site, the H or the middle of two H.", "film's_making": "The film is modelled by 7 cubic, periodic and stoichiometric cells of 180 atoms, with no surface and no hydrogen of their own. A learned potential cooled each from a melt, at 30 K/ps from 1,900 to 700 K, at no pressure. Most compositions were cooled more slowly, but those like this one then tend to crystallise. 5 more of this film's cells were dropped for beginning to crystallise. r²SCAN relaxed the cells to zero pressure, though a cube keeps a shear stress of about 1 GPa, and aged them: it put a vacancy (neutral, and +2) or a proton at each O, or a hydride beside each metal atom, relaxed, undid that and relaxed again, and kept any form that was over 0.04 eV lower with no O–O or metal–metal bond. A wider search can still find lower ones. A sputtered or ALD film isn't made so, and its structure may differ.", "known_errors": "At 34 sites r²SCAN's search was repeated with twice the effort and another seed. Of their 50 lowest barriers, 37 stayed within 0.05 eV. The rest moved by a median of 24%, and three several-fold, mostly as the defect began in another form. At the full cutoff and with opposite finite differences, 12 hops' r²SCAN prefactors moved by 0.08 of a decade (root mean square; 20%), but the harmonic approximation itself wasn't tested. Converged again in cells eight times as large, in r²SCAN at the lower cutoff, 61 barriers moved by 0.10 eV (root mean square; 12% of their mean), and most where the defect rearranges the film widely. Nine more had saddles whose filled level lay over r²SCAN's conduction edge or within 0.3 eV of it, and at least four of those ionised. Even with their electrons kept at the defect, the nine fell by 25% on average (17% in HSE06 at those structures), and two by over 75%. At the same structures, 31 r²SCAN barriers differed in VASP by 0.05 eV (root mean square; 6%). Against the RPA at the same structures, 36 barriers of defects with H were on average 12% lower in r²SCAN, and 7 to 8% in HSE06 and DD-PBE0, while HISS's scattered by 12%. For 24 of bare vacancies, the root mean square difference was 5% in HSE06 and DD-PBE0, 10% in r²SCAN and 14% in HISS.", "lab_check": "We found no measured barrier or rate that is known to be this defect's, so these values are unchecked. Models of films' anneals and transistors' drift that were built on like calculations have missed their tests against measurements.", "cell": {"atoms": "In72 O108", "side_Å": 13.45, "film's_density_g/cm³": 6.77}, "site": "cell 6, site 127, an O that was chosen beside its cell's widest void", "charges": [{"charge": "0", "start": {"hydrogen_is": "H₂", "hydrogen": [{"nearest_O_Å": 2.218, "other_H_Å": 0.752, "Bader_charge_e": 0.01}, {"nearest_O_Å": 2.234, "other_H_Å": 0.752, "Bader_charge_e": -0.02}]}, "search": "33 relaxations at neighbouring places, 23 NEBs and 31 saddles", "hops": [{"hop": "from H₂ to one H on metal and a hydroxyl", "saddles_on_the_way": 1, "H_moves_Å": [1.46, 1.03], "film's_change": {"furthest_move": "O by 0.45 Å", "bonds_made": "1 In–O"}, "saddle": {"its_unstable_mode_moves_most": "H", "hydrogen": [{"nearest_O_Å": 1.318, "next_O_Å": 2.38, "between_those_O_Å": 2.75, "nearest_O's_metals": "In at 2.09 Å (5 O), In at 2.14 Å (6 O), In at 2.21 Å (6 O)", "its_metals": "In at 2.35 Å (4 O)", "other_H_Å": 0.944, "Bader_charge_e": 0.38}, {"nearest_O_Å": 2.252, "its_metals": "In at 2.00 Å (4 O)", "other_H_Å": 0.944, "Bader_charge_e": -0.35}], "atoms_within_3.5_Å_of_the_moving_H_xyz": "H 0.00 0.00 0.00; H 0.75 0.56 0.12; O -0.92 -0.88 -0.35; In 0.57 1.75 -1.47; O -1.38 1.82 -0.67; In 0.51 -2.09 -1.39; O 0.75 -0.11 -2.65; In -2.39 0.16 -1.41; O 2.42 -1.80 -0.42; In -1.71 -2.33 1.12; O 0.95 0.24 3.23; O -0.18 -3.40 0.09; O -2.42 -0.75 2.40", "imaginary_wavenumber_cm⁻¹": 864}, "end": {"hydrogen_is": "one H on metal and a hydroxyl", "hydrogen": [{"nearest_O_Å": 0.984, "next_O_Å": 1.8, "between_those_O_Å": 2.54, "nearest_O's_metals": "In at 2.21 Å (6 O), In at 2.24 Å (6 O), In at 2.30 Å (6 O)", "other_H_Å": 2.51, "Bader_charge_e": 0.61}, {"nearest_O_Å": 2.482, "its_metals": "In at 1.83 Å (4 O), In at 2.31 Å (4 O)", "other_H_Å": 2.51, "Bader_charge_e": -0.42}]}, "end_over_the_start_eV": {"r²SCAN": -0.16, "HSE06": -0.13, "DD-PBE0": -0.14, "HISS": 0.02, "HSE06, relaxed": -0.14}, "barrier_eV": {"r²SCAN": 0.41, "HSE06": 0.41, "DD-PBE0": 0.41, "HISS": 0.5, "HSE06, relaxed": 0.42}, "barrier's_range_across_methods": {"eV": 0.09, "percent_of_their_mean": 21}, "zero-point_change_eV": -0.03, "rates": {"100 °C": {"prefactor_THz": 14.0, "log10_of_the_rate_per_second": {"r²SCAN": 7.6, "HSE06": 7.6, "DD-PBE0": 7.6, "HISS": 6.4, "HSE06, relaxed": 7.5}, "range_in_decades": 1.2, "H's_rate_over_D's": 2.8}, "250 °C": {"prefactor_THz": 6.6, "log10_of_the_rate_per_second": {"r²SCAN": 8.9, "HSE06": 8.9, "DD-PBE0": 8.9, "HISS": 8.0, "HSE06, relaxed": 8.8}, "range_in_decades": 0.9, "H's_rate_over_D's": 2.3}, "400 °C": {"prefactor_THz": 4.3, "log10_of_the_rate_per_second": {"r²SCAN": 9.6, "HSE06": 9.6, "DD-PBE0": 9.6, "HISS": 8.9, "HSE06, relaxed": 9.5}, "range_in_decades": 0.7, "H's_rate_over_D's": 2.1}}}, {"hop": "from H₂ to one H on metal and a hydroxyl", "saddles_on_the_way": 1, "H_moves_Å": [0.99, 1.24], "film's_change": {"furthest_move": "O by 0.58 Å", "move_over_0.5_Å": "1 O", "bonds_broken": "1 In–O", "bonds_made": "1 In–O"}, "saddle": {"its_unstable_mode_moves_most": "H", "hydrogen": [{"nearest_O_Å": 2.233, "its_metals": "In at 1.98 Å (4 O)", "other_H_Å": 0.934, "Bader_charge_e": -0.36}, {"nearest_O_Å": 1.309, "next_O_Å": 2.56, "between_those_O_Å": 2.84, "nearest_O's_metals": "In at 2.08 Å (4 O), In at 2.15 Å (5 O), In at 2.20 Å (6 O)", "its_metals": "In at 2.44 Å (4 O)", "other_H_Å": 0.934, "Bader_charge_e": 0.38}], "atoms_within_3.5_Å_of_the_moving_H_xyz": "H 0.00 0.00 0.00; H -0.82 0.09 -0.43; O 1.20 0.09 0.51; In 1.00 2.17 0.51; O 0.67 -2.25 -1.02; In 2.22 -0.83 -1.14; In -1.21 1.27 -1.97; O -0.84 -0.23 2.67; O 0.52 2.36 -1.55; In 1.27 -0.57 2.60; O -0.79 2.62 1.43; In -1.30 -2.48 -1.91; O -2.89 -1.49 -1.03; O -1.03 -0.54 -3.22", "imaginary_wavenumber_cm⁻¹": 758}, "end": {"hydrogen_is": "one H on metal and a hydroxyl", "hydrogen": [{"nearest_O_Å": 2.39, "its_metals": "In at 1.82 Å (4 O), In at 2.18 Å (4 O)", "other_H_Å": 1.8, "Bader_charge_e": -0.43}, {"nearest_O_Å": 0.98, "next_O_Å": 2.17, "between_those_O_Å": 2.72, "nearest_O's_metals": "In at 2.17 Å (4 O), In at 2.24 Å (6 O), In at 2.27 Å (6 O)", "other_H_Å": 1.8, "Bader_charge_e": 0.6}]}, "end_over_the_start_eV": {"r²SCAN": 0.12, "HSE06": 0.03, "DD-PBE0": 0.03, "HISS": 0.06, "HSE06, relaxed": 0.04}, "barrier_eV": {"r²SCAN": 0.43, "HSE06": 0.45, "DD-PBE0": 0.45, "HISS": 0.55, "HSE06, relaxed": 0.45}, "barrier's_range_across_methods": {"eV": 0.12, "percent_of_their_mean": 25}, "zero-point_change_eV": -0.04, "rates": {"100 °C": {"prefactor_THz": 29.0, "log10_of_the_rate_per_second": {"r²SCAN": 7.6, "HSE06": 7.4, "DD-PBE0": 7.4, "HISS": 6.1, "HSE06, relaxed": 7.3}, "range_in_decades": 1.6, "H's_rate_over_D's": 2.6}, "250 °C": {"prefactor_THz": 15.0, "log10_of_the_rate_per_second": {"r²SCAN": 9.0, "HSE06": 8.9, "DD-PBE0": 8.9, "HISS": 7.9, "HSE06, relaxed": 8.8}, "range_in_decades": 1.1, "H's_rate_over_D's": 2.2}, "400 °C": {"prefactor_THz": 10.0, "log10_of_the_rate_per_second": {"r²SCAN": 9.8, "HSE06": 9.7, "DD-PBE0": 9.7, "HISS": 8.9, "HSE06, relaxed": 9.6}, "range_in_decades": 0.9, "H's_rate_over_D's": 2.0}}}, {"hop": "H₂ moves to another place", "saddles_on_the_way": 1, "H_moves_Å": [4.33, 3.81], "film's_change": {"furthest_move": "O by 0.51 Å", "move_over_0.5_Å": "1 O", "bonds_broken": "1 In–O", "bonds_made": "1 In–O"}, "saddle": {"its_unstable_mode_moves_most": "H", "hydrogen": [{"nearest_O_Å": 2.265, "its_metals": "In at 2.37 Å (4 O)", "other_H_Å": 0.746, "Bader_charge_e": -0.08}, {"nearest_O_Å": 2.012, "other_H_Å": 0.746, "Bader_charge_e": 0.05}], "atoms_within_3.5_Å_of_the_moving_H_xyz": "H 0.00 0.00 0.00; H -0.32 -0.56 0.38; O 1.80 -0.47 -1.29; O 0.87 0.12 2.14; O -1.50 1.81 0.02; In 0.01 -1.37 -1.93; O -1.72 -1.48 -0.74; In 2.29 -0.60 0.81; In -0.22 1.79 1.76; O -0.59 0.49 -2.72; In -2.84 0.17 -0.20; In -0.61 2.44 -1.85; O 1.18 3.06 0.81", "imaginary_wavenumber_cm⁻¹": 146}, "end": {"hydrogen_is": "H₂", "hydrogen": [{"nearest_O_Å": 1.968, "its_metals": "In at 2.36 Å (5 O)", "other_H_Å": 0.747, "Bader_charge_e": -0.01}, {"nearest_O_Å": 2.056, "its_metals": "In at 2.43 Å (4 O)", "other_H_Å": 0.747, "Bader_charge_e": -0.03}]}, "end_over_the_start_eV": {"r²SCAN": 0.83, "HSE06": 0.92, "DD-PBE0": 0.91, "HISS": 1.03}, "barrier_eV": {"r²SCAN": 1.1, "HSE06": 1.05, "DD-PBE0": 1.05, "HISS": 1.01, "HSE06, relaxed": 1.06}, "barrier's_range_across_methods": {"eV": 0.09, "percent_of_their_mean": 8}, "zero-point_change_eV": 0.05, "rates": {"100 °C": {"prefactor_THz": 0.48, "log10_of_the_rate_per_second": {"r²SCAN": -3.1, "HSE06": -2.4, "DD-PBE0": -2.4, "HISS": -2.0, "HSE06, relaxed": -2.7}, "range_in_decades": 1.2, "H's_rate_over_D's": 1.0}, "250 °C": {"prefactor_THz": 0.66, "log10_of_the_rate_per_second": {"r²SCAN": 1.3, "HSE06": 1.7, "DD-PBE0": 1.8, "HISS": 2.1, "HSE06, relaxed": 1.6}, "range_in_decades": 0.8, "H's_rate_over_D's": 1.1}, "400 °C": {"prefactor_THz": 0.76, "log10_of_the_rate_per_second": {"r²SCAN": 3.7, "HSE06": 4.1, "DD-PBE0": 4.1, "HISS": 4.3, "HSE06, relaxed": 3.9}, "range_in_decades": 0.7, "H's_rate_over_D's": 1.1}}, "notes": ["At the end, relaxing in HSE06 led to another structure, with a move of 0.6 Å, so that has no value.", "In HISS there is little or no barrier back, so the end wouldn't last."]}]}], "note_on_the_runs": "A run of rough relaxations has up to four, with the time of all and the steps of the longest.", "run_times": ["rough r²SCAN relaxations of a search, in our DFT code, 9 runs (182 atoms): 128 to 834 s each on 8 vCPUs (AMD EPYC).", "rough r²SCAN bands, with their saddles and descents, in our DFT code, 23 runs (182 atoms): 635 to 4,573 s each on 8 vCPUs (AMD EPYC).", "r²SCAN saddle search and single point, in our DFT code, 3 runs (182 atoms): 347 to 407 s each on 8 vCPUs (AMD EPYC).", "single points in HSE06, DD-PBE0, HISS, with the search for lower states, in our DFT code, 6 runs (182 atoms): 43 to 64 s each on one H200.", "HSE06 saddle search and single point, in our DFT code, 3 runs (182 atoms): 34 to 39 s each on one H200.", "r²SCAN relaxation and single point, in our DFT code, 3 runs (182 atoms): 251 to 392 s each on 8 vCPUs (AMD EPYC).", "HSE06 relaxation and single point, in our DFT code, 3 runs (182 atoms): 23 to 32 s each on one H200.", "the whole cell's rough r²SCAN force constants, by finite differences, in our DFT code, 4 runs (182 atoms): 220 to 257 s each on one H200."]}